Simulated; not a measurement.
{"material": "Fm-3m Ni(111) on Pnnm RuP₂(010)", "family": "metals on semiconductors and insulators", "design": {"substrate": "RuP2", "film": "Ni", "fit": 1}, "method": "One abrupt interface between two stoichiometric slabs in vacuum, at 0 K, with the film strained to the substrate. Indices are on the axes of each space group's standard setting. Each crystal was relaxed beforehand in r²SCAN+rVV10 in VASP. The learned potential PET-MAD ranked its faces and endings, and with D3 chose the arrangement, and but for magnetic metals and some other magnets set the film's thinning and inner displacements and each slab's far face, which DFT holds as they are. r²SCAN+rVV10 in our DFT code (PAW, 480 eV, dipole correction) relaxed up to 6 Å on each side of the interface, and the same atoms of each slab alone, for up to three pairs of endings. The values are those of the pair with the highest work of separation less the cost of its two cuts, which is the potential's less what the bare slabs gain in DFT. Band edges are those of the unstrained bulk crystals in HSE06, plus any spin–orbit shift from r²SCAN in VASP, lined up by the atoms' potentials in each slab's middle, and followed to the interface along any field there.", "check_against_measurements": {"summary": "The barriers were compared with published measurements on 249 pairs, whatever face was measured and with a pair's two barriers related by its measured gap, and were 0.45 eV off for electrons and 0.53 for holes (root mean square), with the largest misses on wide gaps. Their differences between two substrates under one metal beat predicting none, though for electrons only narrowly without the gaps of over 5 eV, but those between two metals on one substrate didn't: they were 0.44 eV off against 0.38, though 70% of those measured at 0.2 eV or more had the right sign. The works were compared with those of 62 pairs, mostly from liquid drops on ceramics or glass and then raised by 28% (the median by which the solid metals' calculated surface energies exceed their liquids' measured surface tensions), and were 0.76 J/m² too high on average, most of all on nitrides, SiC and diamond, and their differences were worse than predicting none (1.04 against 0.54 J/m²). The dipole is unchecked. Where two metals' barriers were calculated to differ by 0.65 eV or more, the measured difference was typically a third of that, so a ranking of metals is the calculation's, and may not hold in real contacts. The 25 electron barriers that were calculated at 0.6 eV or less, with 1.5 eV or more for holes, were 0.5 eV too low on average. About a fifth of the library was added after this comparison: most of its magnets, ordered alloys and semimetals, every crystal of over 24 atoms, and those with Pr, Nd or a noble gas. Eleven electron barriers with those metals, seven of them Cr's, were then 0.77 eV off, or 0.43 without Cr on BN, which was 2.2 eV too low. Three more were stopped unfinished.", "properties": {"electron barrier": {"bar": "missed, with an error in a change of substrate of 0.63 eV, against a bar of 0.40 and 1.31 for predicting no change", "least_change_taken_as_resolved": "0.65 eV"}, "hole barrier": {"bar": "missed, with an error in a change of substrate of 0.80 eV, against a bar of 0.40 and 1.71 for predicting no change", "least_change_taken_as_resolved": "0.8 eV"}}, "failed": {"a barrier's change between two metals on one substrate": "an error of 0.44 eV, against a bar of 0.40 and 0.38 for predicting no change", "work of separation": "an error in a change of 1.04 J/m², against a bar of 0.45 and 0.54 for predicting no change"}}, "known_limit": "Against measurements of liquid metals on crystals with a gap, this method's works of separation did worse than predicting no change. They are those of ideal, clean faces, and can be many times the measured ones, above all on diamond, SiC and nitrides.", "warnings": ["Nothing tests how far the two crystals would react in time, or whether this interface could be grown. Other faces, endings or oxygen contents can give very different values."], "caution": "Some of these results are doubtful; see the notes after them.", "substrate": {"formula": "RuP2", "space_group": "Pnnm", "lattice_lengths_A": [5.105, 5.891, 2.889], "face": "(010)", "cells_in_the_ending": 1, "outer_planes_before_relaxing": "P, Ru at 0.7 Å, P at 1.5 Å, P at 2.9 Å", "on_the_relaxed_bare_face": "each element's outermost atom lies at a depth of 0.0 Å for P and 0.9 Å for Ru", "hse06_gap_eV": 1.05, "r2scan_rvv10_gap_without_spin_orbit_coupling_eV": 0.61, "spin_orbit_coupling_included": true, "bare_ionisation_energy_eV": 6.23, "bare_electron_affinity_eV": 5.18}, "film": {"formula": "Ni", "space_group": "Fm-3m", "lattice_lengths_A": [3.469, 3.469, 3.469], "face": "(111)", "cells_in_the_ending": 1, "outer_planes_before_relaxing": "Ni, Ni at 2.0 Å", "note": "The lattice lengths are the unstrained crystal's, and the bare levels the strained film's.", "bare_work_function_eV": 4.83}, "fit": "8 cells of Ni(111) on 3 of RuP₂(010), with [10-1] along [100], in 44.2 Å² and 120 atoms; the film is strained by +4.0% and +2.0% in the plane and −3.3% along its normal", "values": {"electron_barrier_eV": 0.04, "hole_barrier_eV": 1.01, "work_of_separation_J_per_m2": 3.3, "shortest_distance_across_A": 2.05, "interface_dipole_eV": -0.39}, "standard_errors": {"electron_barrier_eV": 0.2, "hole_barrier_eV": 0.2, "interface_dipole_eV": 0.2}, "definitions": {"electron_barrier_eV": "The substrate's conduction edge less the Fermi level.", "hole_barrier_eV": "The Fermi level less the substrate's valence edge.", "work_of_separation_J_per_m2": "The energy to part the interface into two relaxed slabs, with the film still strained.", "shortest_distance_across_A": "The shortest distance between an atom of the substrate and one of the film.", "interface_dipole_eV": "How far joining raises the film's levels against the substrate's, from where a common vacuum level puts them.", "standard_errors": "Rough allowances for tied endings, a field in a slab, charge in r²SCAN's bands or a semimetal's gap on the k-mesh. They aren't statistical, and leave out the method's own error."}, "search": ["the learned potential PET-MAD, with D3's dispersion, relaxed 32 placings, and has a work of separation of 4.08 J/m² for this one", "RuP₂ ends, before relaxing and in one cell of its face, in P, Ru at 0.7 Å, P at 1.5 Å, P at 2.9 Å", "in the search, ferromagnetic Ni kept its bulk's structure throughout"], "other_endings": [], "bonding": "shortest distance across 2.05 Å (Ni–P, the film's atom first); contacts within 1.17 times their covalent radii and 0.7 Å of both atoms' shortest: Ni–P 15.8 per nm² at 2.05–2.28 Å, Ni–Ru 11.3 per nm² at 2.62–2.92 Å", "structure": {"cell_A": [[0.0, 5.105, 0.0], [-8.667, 0.0, 0.0], [0.0, 0.0, 48.0]], "symbols": "P Ru P P Ru P P Ru P P Ru P P Ru P P Ru P P Ru P P Ru P P Ru P P Ru P P Ru P P Ru P P Ru P P Ru P P Ru P P Ru P P Ru P P Ru P P Ru P P Ru P P Ru P P Ru P P Ru P P Ru P Ni Ni Ni Ni Ni Ni Ni Ni Ni Ni Ni Ni Ni Ni Ni Ni Ni Ni Ni Ni Ni Ni Ni Ni Ni Ni Ni Ni Ni Ni Ni Ni Ni Ni Ni Ni Ni Ni Ni Ni Ni Ni Ni Ni Ni Ni Ni Ni", "substrate_atoms": 72, "positions_from_the_learned_potential_A": [[-5.78, 4.3, 7.31], [-4.34, 2.59, 8.11], [-5.78, 0.86, 8.76], [-4.33, 3.39, 10.2], [-5.78, 0.0, 10.97], [-4.33, 1.72, 11.69], [-5.78, 4.28, 13.16], [-4.33, 2.55, 13.9], [-5.78, 0.83, 14.64], [-4.33, 3.38, 16.1], [-5.78, 0.0, 16.84], [-4.33, 1.72, 17.59], [-5.78, 4.28, 19.05], [-4.33, 2.55, 19.79], [-5.78, 0.83, 20.53], [-4.33, 3.38, 21.99], [-5.78, 0.0, 22.74], [-4.33, 1.72, 23.48], [-5.77, 4.28, 24.94], [-4.33, 2.56, 25.69], [-5.76, 0.83, 26.43], [-4.3, 3.47, 27.85], [-5.79, 0.02, 28.57], [-4.35, 1.83, 29.33], [-2.89, 4.3, 7.31], [-1.45, 2.59, 8.11], [-2.89, 0.86, 8.76], [-1.44, 3.39, 10.2], [-2.89, 0.0, 10.97], [-1.44, 1.72, 11.69], [-2.89, 4.28, 13.16], [-1.44, 2.55, 13.9], [-2.89, 0.83, 14.64], [-1.44, 3.38, 16.1], [-2.89, 0.0, 16.84], [-1.44, 1.72, 17.59], [-2.89, 4.28, 19.05], [-1.44, 2.55, 19.79], [-2.89, 0.83, 20.53], [-1.44, 3.38, 21.99], [-2.89, 0.0, 22.74], [-1.44, 1.72, 23.48], [-2.89, 4.29, 24.96], [-1.45, 2.56, 25.69], [-2.89, 0.84, 26.46], [-1.48, 3.47, 27.85], [-2.89, 0.07, 28.62], [-1.43, 1.83, 29.34], [-0.0, 4.3, 7.31], [-7.22, 2.59, 8.11], [-8.67, 0.86, 8.76], [-7.22, 3.39, 10.2], [-8.67, 0.0, 10.97], [-7.22, 1.72, 11.69], [0.0, 4.28, 13.16], [-7.22, 2.55, 13.9], [0.0, 0.83, 14.64], [-7.22, 3.38, 16.1], [0.0, 0.0, 16.84], [-7.22, 1.72, 17.59], [0.0, 4.28, 19.05], [-7.22, 2.55, 19.79], [0.0, 0.83, 20.53], [-7.22, 3.38, 21.99], [0.0, 0.0, 22.74], [-7.22, 1.72, 23.48], [-0.01, 4.28, 24.94], [-7.22, 2.56, 25.65], [-0.02, 0.83, 26.43], [-7.22, 3.51, 27.76], [-8.66, 0.02, 28.57], [-7.22, 1.77, 29.01], [-8.67, 1.84, 40.69], [-7.94, 0.57, 38.75], [-0.72, 0.57, 36.82], [-8.67, 1.84, 34.88], [-7.94, 0.57, 32.95], [-0.72, 0.57, 31.01], [-6.5, 0.57, 40.69], [-5.78, 4.4, 38.75], [-7.22, 4.4, 36.82], [-6.5, 0.57, 34.88], [-5.78, 4.4, 32.95], [-7.22, 4.4, 31.01], [-8.67, 4.4, 40.69], [-7.94, 3.12, 38.75], [-0.72, 3.12, 36.82], [-8.67, 4.4, 34.88], [-7.94, 3.12, 32.95], [-0.72, 3.12, 31.01], [-6.5, 3.12, 40.69], [-5.78, 1.84, 38.75], [-7.22, 1.84, 36.82], [-6.5, 3.12, 34.88], [-5.78, 1.84, 32.95], [-7.22, 1.84, 31.01], [-4.33, 1.84, 40.69], [-3.61, 0.57, 38.75], [-5.06, 0.57, 36.82], [-4.33, 1.84, 34.88], [-3.61, 0.57, 32.95], [-5.06, 0.57, 31.01], [-2.17, 0.57, 40.69], [-1.44, 4.4, 38.75], [-2.89, 4.4, 36.82], [-2.17, 0.57, 34.88], [-1.44, 4.4, 32.95], [-2.89, 4.4, 31.01], [-4.33, 4.4, 40.69], [-3.61, 3.12, 38.75], [-5.06, 3.12, 36.82], [-4.33, 4.4, 34.88], [-3.61, 3.12, 32.95], [-5.06, 3.12, 31.01], [-2.17, 3.12, 40.69], [-1.44, 1.84, 38.75], [-2.89, 1.84, 36.82], [-2.17, 3.12, 34.88], [-1.44, 1.84, 32.95], [-2.89, 1.84, 31.01]], "relaxed_positions_A": [[-5.78, 4.3, 7.31], [-4.34, 2.59, 8.11], [-5.78, 0.86, 8.76], [-4.33, 3.39, 10.2], [-5.78, 0.0, 10.97], [-4.33, 1.72, 11.69], [-5.78, 4.28, 13.16], [-4.33, 2.55, 13.9], [-5.78, 0.83, 14.64], [-4.33, 3.38, 16.1], [-5.78, 0.0, 16.84], [-4.33, 1.72, 17.59], [-5.78, 4.28, 19.05], [-4.33, 2.55, 19.79], [-5.78, 0.83, 20.53], [-4.33, 3.38, 21.99], [-5.78, 0.0, 22.74], [-4.33, 1.72, 23.48], [-5.77, 4.27, 24.92], [-4.33, 2.56, 25.67], [-5.77, 0.83, 26.41], [-4.31, 3.46, 27.84], [-5.79, 0.03, 28.55], [-4.39, 1.82, 29.32], [-2.89, 4.3, 7.31], [-1.45, 2.59, 8.11], [-2.89, 0.86, 8.76], [-1.44, 3.39, 10.2], [-2.89, 0.0, 10.97], [-1.44, 1.72, 11.69], [-2.89, 4.28, 13.16], [-1.44, 2.55, 13.9], [-2.89, 0.83, 14.64], [-1.44, 3.38, 16.1], [-2.89, 0.0, 16.84], [-1.44, 1.72, 17.59], [-2.89, 4.28, 19.05], [-1.44, 2.55, 19.79], [-2.89, 0.83, 20.53], [-1.44, 3.38, 21.99], [-2.89, 0.0, 22.74], [-1.44, 1.72, 23.48], [-2.89, 4.28, 24.94], [-1.45, 2.56, 25.67], [-2.89, 0.84, 26.44], [-1.47, 3.45, 27.84], [-2.89, 0.06, 28.59], [-1.4, 1.82, 29.32], [-0.0, 4.3, 7.31], [-7.22, 2.59, 8.11], [-8.67, 0.86, 8.76], [-7.22, 3.39, 10.2], [-8.67, 0.0, 10.97], [-7.22, 1.72, 11.69], [0.0, 4.28, 13.16], [-7.22, 2.55, 13.9], [0.0, 0.83, 14.64], [-7.22, 3.38, 16.1], [0.0, 0.0, 16.84], [-7.22, 1.72, 17.59], [0.0, 4.28, 19.05], [-7.22, 2.55, 19.79], [0.0, 0.83, 20.53], [-7.22, 3.38, 21.99], [0.0, 0.0, 22.74], [-7.22, 1.72, 23.48], [-0.01, 4.27, 24.92], [-7.22, 2.56, 25.65], [-0.01, 0.83, 26.41], [-7.23, 3.46, 27.79], [-8.66, 0.03, 28.55], [-7.23, 1.76, 29.15], [-8.63, 1.85, 40.81], [-7.91, 0.57, 38.88], [-0.68, 0.57, 36.94], [-8.65, 1.85, 34.96], [-7.95, 0.55, 33.03], [-0.72, 0.54, 31.07], [-6.46, 0.57, 40.81], [-5.74, 4.4, 38.88], [-7.18, 4.4, 36.94], [-6.49, 0.57, 34.96], [-5.79, 4.39, 32.98], [-7.22, 4.43, 30.98], [-8.63, 4.4, 40.81], [-7.91, 3.12, 38.88], [-0.68, 3.12, 36.94], [-8.67, 4.4, 34.99], [-7.97, 3.17, 33.03], [-0.72, 3.15, 30.97], [-6.46, 3.12, 40.81], [-5.74, 1.85, 38.88], [-7.18, 1.85, 36.94], [-6.48, 3.13, 34.96], [-5.75, 1.85, 33.04], [-7.25, 1.9, 31.19], [-4.3, 1.85, 40.81], [-3.57, 0.57, 38.88], [-5.02, 0.57, 36.94], [-4.31, 1.83, 34.97], [-3.6, 0.55, 33.0], [-5.07, 0.54, 31.07], [-2.13, 0.57, 40.81], [-1.41, 4.4, 38.88], [-2.85, 4.4, 36.94], [-2.16, 0.58, 34.96], [-1.46, 4.39, 33.01], [-2.89, 4.33, 31.07], [-4.3, 4.4, 40.81], [-3.57, 3.12, 38.88], [-5.02, 3.12, 36.94], [-4.32, 4.39, 34.95], [-3.62, 3.08, 32.99], [-5.08, 3.15, 30.97], [-2.13, 3.12, 40.81], [-1.41, 1.85, 38.88], [-2.85, 1.85, 36.94], [-2.15, 3.12, 34.96], [-1.44, 1.86, 32.99], [-2.9, 1.79, 30.93]], "largest_force_eV_per_A": 0.029}, "notes_on_the_results": {"warnings": ["The Fermi level has reached r²SCAN's own conduction band, whose carriers hold it back, so the barriers are less sure. The edges are read just behind the relaxed atoms."]}, "run_times": ["structure search with the learned potential PET-MAD and D3 (120 atoms): 179 s on 16 vCPUs (AMD EPYC).", "r²SCAN+rVV10 potentials and edges of a bulk crystal in our DFT code (6 atoms): 6 s on 16 vCPUs (AMD EPYC).", "HSE06 band edges of a bulk crystal in our DFT code (6 atoms): 5 s on 16 vCPUs (AMD EPYC).", "r²SCAN+rVV10 relaxation of a slab in our DFT code, 3 runs (48 to 120 atoms): 170 to 1,800 s each on 16 vCPUs (Intel Xeon).", "r²SCAN+rVV10 single point of a slab in our DFT code (120 atoms): 802 s on 60 vCPUs (Intel Xeon).", "r²SCAN+rVV10 single point of a slab in our DFT code, 2 runs (48 to 72 atoms): 215 to 241 s each on 16 vCPUs (Intel Xeon)."]}